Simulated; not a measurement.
{"film": "amorphous Sn–Zn oxide (Sn:Zn = 1:2)", "defect": "an oxygen vacancy", "series": "Oxygen vacancies in amorphous Sn–Zn oxide (Sn:Zn = 1:2), from site to site", "method": "Plane-wave PAW DFT in our DFT code, at the one k-point (¼, ¼, ¼) and at the film's own fixed lattice. r²SCAN found the structures, with the middle of a smooth cutoff at 330 eV in the searches and then at 540 eV. HSE06, DD-PBE0 and HISS are single points at those structures, at 510 eV. DD-PBE0 has 1/ε∞ = 0.269 of exact exchange, by the film's calculated ε∞, and HISS is a double range-separated hybrid. An even number of electrons was relaxed without spin, and then tested for a lower magnetic state in r²SCAN, but in the hybrids only at saddles with a narrow gap. \"HSE06, relaxed\" is no single point, but has each structure converged again in HSE06. At each charge DFT relaxed starting structures about the site, and for a full shell that stayed there a learned potential proposed more. The lowest form at the site was taken, which needn't be the lowest in the cell. Where hops were searched, it then settled, step by step, into any lower minimum that it reaches with its electrons kept, either over less than 0.2 eV or, if that minimum is no hop away, by a way no higher than its lowest hop. Values are for the settled form unless they say otherwise. A vacancy lies at that O site of the perfect film which is left over when all O are matched to those by the least movement, so it can move while trapped electrons stay on some of the same metals. An ionised one often settles at another site, and its main level then includes that move. Annealing, which wasn't done, would let an ionised one find lower sites and the glass close up further about it, and so raise its levels. Where no other start held two electrons, some moved metals or an O by 1 to 3 Å to make room for them, and how fast such a form arises is unknown. A hop moves an O or H by over 1.5 Å to another site, or changes what an H is bonded to. It keeps any trapped electrons at every minimum and saddle on its way, and in r²SCAN has a barrier back of at least 0.15 eV. Its barrier is r²SCAN's highest saddle over the start, with no zero-point energy or correction for images. Where it has several, those within 0.1 eV of that one were tested too, and some lower ones, as where its prefactor is large. Its rate adds the waiting time over any of them that lengthens the wait by a quarter or more in some method. An untested one may still be the slowest. A rate is along that one way, and counts no time in any minimum but the start. A hop's end may fall further. A single hop may be undone, so these aren't the activation energies of diffusion. Climbing-image nudged elastic bands (NEBs) ran towards the likeliest neighbouring minima. A saddle was sought at each hump, and any that converged was relaxed down both sides, until saddles, or NEBs with no hump, joined the two ends, or a few rounds had run. The lowest hops found are given, with each sort of end in turn. Rates are from harmonic transition-state theory with quantum modes and no thermal expansion, times Skodje and Truhlar's tunnelling factor for a parabolic barrier. A prefactor is one saddle's rate divided by exp(−barrier/kT), so it includes the zero-point energy, which the barrier leaves out. Every method's rate has r²SCAN's prefactor, in which any other mode within 15 cm⁻¹ of zero counts as 15. The modes are the whole cell's, at the lower cutoff. Structures and charges are r²SCAN's. A metal counts as bonded to O and to H within 2.6 and 2.35 Å for Sn and 2.5 and 2.25 Å for Zn. A bond to O is broken or made if it passes that by 0.15 Å on both sides. Coordinates are in Å from the O, the vacant site, the H or the middle of two H.", "film's_making": "The film is modelled by 6 cubic and periodic cells of 154 atoms, with no surface and no hydrogen of their own. They're fully oxidised (Sn at +4, Zn at +2), so no cation dopes them, and they have no carriers. A learned potential cooled each from a melt, at 30 K/ps from 1,900 to 700 K, at no pressure. Its cations began mixed at random, and cells so small can't show whether they would separate. 1 more of this film's cells was dropped for beginning to crystallise. r²SCAN relaxed the cells to zero pressure, though a cube keeps a shear stress, mostly of 1 to 2 GPa, and aged them: it put a vacancy (neutral, and +2) or a proton at each O, or a hydride beside each metal atom, relaxed, undid that and relaxed again, and kept forms that were over 0.04 eV lower with no O–O or metal–metal bond. A wider search can still find lower ones. A sputtered or ALD film isn't made so, and its structure may differ.", "known_errors": "A random sample of defects was repeated, across some tens of amorphous oxides of In or Sn with various other cations. At the same structures, 55 r²SCAN barriers differed in VASP by 0.04 eV (root mean square; 5% of their mean). Against the RPA at the same structures, 227 barriers differed by 14% of their mean in r²SCAN, 8% in HSE06, 7% in DD-PBE0 and 18% in HISS (root mean squares). On average r²SCAN's were 7% lower, and HISS's 7% higher. The following tests are of the same methods in amorphous In–Ga–Zn oxides, and not in this film. At 34 sites r²SCAN's search was repeated with twice the effort and another seed. Of their 50 lowest barriers, 37 stayed within 0.05 eV. The rest moved by a median of 24%, and three several-fold, mostly as the defect began in another form. At the full cutoff and with opposite finite differences, 12 hops' r²SCAN prefactors moved by 0.08 of a decade (root mean square; 20%), but the harmonic approximation itself wasn't tested. Converged again in cells eight times as large, in r²SCAN at the lower cutoff, 61 barriers moved by 0.10 eV (root mean square; 12% of their mean), and most where the defect rearranges the film widely. Nine more had saddles whose filled level lay over r²SCAN's conduction edge or within 0.3 eV of it, and at least four of those ionised. Even with their electrons kept at the defect, the nine fell by 25% on average (17% in HSE06 at those structures), and two by over 75%. ", "lab_check": "Nothing that this method gives for defects in this film has been checked against measurements. Against six measured amorphous oxides with Sn or Mg, HSE06's gaps were on average 31% too narrow, and HISS's and DD-PBE0's 12 and 15% off (root mean squares). What follows is of the same method in oxides of In, Ga and Zn alone. We found no measured barrier or rate that is known to be this defect's, so these values are unchecked. Models of films' anneals and transistors' drift that were built on like calculations have missed their tests against measurements.", "cell": {"atoms": "Sn22 Zn44 O88", "side_Å": 12.42, "film's_density_g/cm³": 5.98}, "site": "cell 6, site 121 (SnZn3), an O that was chosen at random, apart from its cell's others", "charges": [{"charge": "+2", "start": {"vacant_O_site_in_the_perfect_film": {"its_metals_(and_how_many_O_each_has)": "Zn at 1.90 Å (4 O), Sn at 1.98 Å (6 O), Zn at 2.02 Å (4 O), Zn at 2.35 Å (5 O)", "Bader_charge_e": -1.28, "electron's_potential_energy_over_the_mean_at_O_eV": -0.12}}, "search": "11 relaxations at neighbouring places, 22 NEBs and 20 saddles", "hops": [{"hop": "the vacancy moves", "saddles_on_the_way": 1, "film's_change": {"furthest_move": "O by 2.03 Å", "move_over_0.5_Å": "2 O and 3 Zn", "bonds_broken": "2 Sn–O and 2 Zn–O", "bonds_made": "1 Sn–O and 4 Zn–O"}, "saddle": {"its_unstable_mode_moves_most": "O", "moving_O's_metals": "Zn at 1.86 Å (3 O), Zn at 1.87 Å (4 O), Zn at 1.88 Å (4 O)", "atoms_within_3.5_Å_of_the_moving_O_xyz": "O 0.00 0.00 0.00; Zn 1.09 -1.02 1.10; Zn -1.80 0.18 0.43; Zn 0.62 0.93 -1.51; O 0.19 -2.58 1.58; O 2.43 1.51 -1.09; O -0.94 1.87 -2.33; O -2.42 -0.51 2.12; O -1.93 2.20 1.47; Sn -0.04 2.74 1.98; O -3.27 0.75 -0.70; Sn -0.82 -2.62 -2.05", "imaginary_wavenumber_cm⁻¹": 102}, "end": {"metals_about_the_emptied_site": "SnZn3"}, "end_over_the_start_eV": {"r²SCAN": -0.26, "HSE06": -0.21, "DD-PBE0": -0.2, "HISS": -0.11, "HSE06, relaxed": -0.21}, "barrier_eV": {"r²SCAN": 0.34, "HSE06": 0.33, "DD-PBE0": 0.33, "HISS": 0.34, "HSE06, relaxed": 0.32}, "barrier's_range_across_methods": {"eV": 0.02, "percent_of_their_mean": 5}, "zero-point_change_eV": 0.0, "rates": {"100 °C": {"prefactor_THz": 4.5, "log10_of_the_rate_per_second": {"r²SCAN": 8.1, "HSE06": 8.3, "DD-PBE0": 8.2, "HISS": 8.1, "HSE06, relaxed": 8.3}, "range_in_decades": 0.2}, "250 °C": {"prefactor_THz": 4.7, "log10_of_the_rate_per_second": {"r²SCAN": 9.4, "HSE06": 9.5, "DD-PBE0": 9.5, "HISS": 9.4, "HSE06, relaxed": 9.6}, "range_in_decades": 0.2}, "400 °C": {"prefactor_THz": 4.8, "log10_of_the_rate_per_second": {"r²SCAN": 10.1, "HSE06": 10.2, "DD-PBE0": 10.2, "HISS": 10.2, "HSE06, relaxed": 10.3}, "range_in_decades": 0.1}}}, {"hop": "the vacancy moves", "saddles_on_the_way": 1, "film's_change": {"furthest_move": "O by 2.49 Å", "move_over_0.5_Å": "3 O and 5 Zn", "bonds_broken": "1 Sn–O and 2 Zn–O", "bonds_made": "2 Sn–O and 6 Zn–O"}, "saddle": {"its_unstable_mode_moves_most": "O", "moving_O's_metals": "Zn at 1.90 Å (3 O), Zn at 2.03 Å (4 O), Sn at 2.24 Å (6 O)", "atoms_within_3.5_Å_of_the_moving_O_xyz": "O 0.00 0.00 0.00; Zn -0.73 -0.18 -1.74; Zn 1.66 -1.06 -0.49; Sn -1.29 1.04 1.51; O 0.68 1.37 2.03; O 0.82 -1.13 -2.40; Sn 1.11 2.53 0.25; O -0.94 2.64 0.00; Zn 0.01 -2.74 1.04; O -2.88 0.97 0.36; O 1.63 -2.91 0.10; O -2.23 0.64 -2.45; O -0.24 -2.07 2.79", "imaginary_wavenumber_cm⁻¹": 131}, "end": {"metals_about_the_emptied_site": "SnZn3"}, "end_over_the_start_eV": {"r²SCAN": -0.3, "HSE06": -0.45, "DD-PBE0": -0.48, "HISS": -0.59, "HSE06, relaxed": -0.44}, "barrier_eV": {"r²SCAN": 0.56, "HSE06": 0.52, "DD-PBE0": 0.53, "HISS": 0.61, "HSE06, relaxed": 0.52}, "barrier's_range_across_methods": {"eV": 0.09, "percent_of_their_mean": 16}, "zero-point_change_eV": -0.03, "rates": {"100 °C": {"prefactor_THz": 5.7, "log10_of_the_rate_per_second": {"r²SCAN": 5.2, "HSE06": 5.7, "DD-PBE0": 5.6, "HISS": 4.5, "HSE06, relaxed": 5.7}, "range_in_decades": 1.2}, "250 °C": {"prefactor_THz": 5.1, "log10_of_the_rate_per_second": {"r²SCAN": 7.3, "HSE06": 7.7, "DD-PBE0": 7.6, "HISS": 6.8, "HSE06, relaxed": 7.7}, "range_in_decades": 0.8}, "400 °C": {"prefactor_THz": 4.9, "log10_of_the_rate_per_second": {"r²SCAN": 8.5, "HSE06": 8.8, "DD-PBE0": 8.7, "HISS": 8.1, "HSE06, relaxed": 8.8}, "range_in_decades": 0.6}}}, {"hop": "the vacancy moves", "saddles_on_the_way": 1, "at_the_highest": "a rearrangement on the way", "film's_change": {"furthest_move": "O by 2.80 Å", "move_over_0.5_Å": "4 O and 5 Zn", "bonds_broken": "1 Sn–O and 3 Zn–O", "bonds_made": "1 Sn–O and 8 Zn–O"}, "saddle": {"its_unstable_mode_moves_most": "O", "moving_O's_metals": "Zn at 1.90 Å (4 O), Zn at 1.94 Å (4 O), Zn at 2.22 Å (4 O)", "atoms_within_3.5_Å_of_the_moving_O_xyz": "O 0.00 0.00 0.00; Zn -1.64 -0.10 -0.97; Zn 1.66 -0.71 0.70; Zn -0.79 -1.58 1.34; Sn 1.17 0.97 -2.15; O -0.62 0.11 -2.71; O -2.45 -1.53 0.10; O 2.20 0.75 1.73; O 0.83 -1.64 2.52; O 2.23 -0.73 -2.23; Zn 1.45 2.48 1.75; O 2.51 -2.31 0.27; O 2.63 1.90 -1.10", "imaginary_wavenumber_cm⁻¹": 199}, "end": {"metals_about_the_emptied_site": "SnZn2"}, "end_over_the_start_eV": {"r²SCAN": -0.7, "HSE06": -0.77, "DD-PBE0": -0.79, "HISS": -0.84, "HSE06, relaxed": -0.75}, "barrier_eV": {"r²SCAN": 0.68, "HSE06": 0.74, "DD-PBE0": 0.75, "HISS": 0.84, "HSE06, relaxed": 0.75}, "barrier's_range_across_methods": {"eV": 0.16, "percent_of_their_mean": 21}, "zero-point_change_eV": -0.05, "rates": {"100 °C": {"prefactor_THz": 24.0, "log10_of_the_rate_per_second": {"r²SCAN": 4.2, "HSE06": 3.4, "DD-PBE0": 3.2, "HISS": 2.0, "HSE06, relaxed": 3.3}, "range_in_decades": 2.2}, "250 °C": {"prefactor_THz": 20.0, "log10_of_the_rate_per_second": {"r²SCAN": 6.8, "HSE06": 6.2, "DD-PBE0": 6.1, "HISS": 5.2, "HSE06, relaxed": 6.1}, "range_in_decades": 1.6}, "400 °C": {"prefactor_THz": 18.0, "log10_of_the_rate_per_second": {"r²SCAN": 8.2, "HSE06": 7.7, "DD-PBE0": 7.6, "HISS": 7.0, "HSE06, relaxed": 7.7}, "range_in_decades": 1.2}}}]}, {"charge": "0", "start": {"vacant_O_site_in_the_perfect_film": {"its_metals_(and_how_many_O_each_has)": "Zn at 1.90 Å (4 O), Sn at 1.98 Å (6 O), Zn at 2.02 Å (4 O), Zn at 2.35 Å (5 O)", "Bader_charge_e": -1.28, "electron's_potential_energy_over_the_mean_at_O_eV": -0.12}, "trapped_electrons": {"of_the_highest_filled_level": "Sn with 5 O has 16% (and gains 0.88 e), Zn with 3 O has 10% (and gains 0.25 e)", "closest_of_those_metals": "Sn–Zn at 2.88 Å, against 3.49 in the perfect film"}}, "search": "12 relaxations at neighbouring places, 14 NEBs and 14 saddles", "ionising": "It can give electrons to the conduction band. In r²SCAN the lowest such way found has its top 1.65 eV over the start. That is only an upper bound, and has no rate, since the band lies well over its true edge at this k-point.", "hops": [{"hop": "the vacancy moves", "saddles_on_the_way": 2, "film's_change": {"furthest_move": "O by 2.72 Å", "move_over_0.5_Å": "1 O", "bonds_broken": "1 Sn–O and 1 Zn–O", "bonds_made": "1 Sn–O and 3 Zn–O"}, "saddle": {"its_unstable_mode_moves_most": "O", "moving_O's_metals": "Zn at 1.94 Å (4 O), Zn at 1.95 Å (4 O), Zn at 2.07 Å (4 O), Sn at 2.45 Å (6 O)", "atoms_within_3.5_Å_of_the_moving_O_xyz": "O 0.00 0.00 0.00; Zn -0.48 -1.64 0.90; Zn -1.04 -0.20 -1.63; Zn 1.90 -0.81 -0.06; Sn -1.07 1.56 1.56; O -1.97 -1.73 -0.76; O 1.38 -1.77 1.81; O 0.79 1.68 2.26; O 2.86 0.60 0.75; O -1.01 2.85 -0.06; Zn 2.16 2.38 0.89; O 0.00 -0.07 -3.37", "imaginary_wavenumber_cm⁻¹": 192}, "end": {"trapped_electrons": {"of_the_highest_filled_level": "Sn with 4 O has 28% (and gains 0.93 e), Zn with 4 O has 6% (and gains 0.11 e)", "closest_of_those_metals": "Sn–Zn at 3.08 Å, against 3.18 in the perfect film"}, "metals_about_the_emptied_site": "SnZn2"}, "end_over_the_start_eV": {"r²SCAN": -0.04, "HSE06": -0.09, "DD-PBE0": -0.1, "HISS": -0.2, "HSE06, relaxed": -0.06}, "barrier_eV": {"r²SCAN": 1.12, "HSE06": 1.35, "DD-PBE0": 1.42, "HISS": 1.62, "HSE06, relaxed": 1.3}, "barrier's_range_across_methods": {"eV": 0.49, "percent_of_their_mean": 36}, "zero-point_change_eV": -0.06, "rates": {"100 °C": {"prefactor_THz": 32.0, "log10_of_the_rate_per_second": {"HSE06": -4.7, "DD-PBE0": -5.6, "HISS": -8.3, "HSE06, relaxed": -4.1}, "range_in_decades": 4.3}, "250 °C": {"prefactor_THz": 26.0, "log10_of_the_rate_per_second": {"HSE06": 0.4, "DD-PBE0": -0.2, "HISS": -2.2, "HSE06, relaxed": 0.9}, "range_in_decades": 3.1}, "400 °C": {"prefactor_THz": 24.0, "log10_of_the_rate_per_second": {"HSE06": 3.3, "DD-PBE0": 2.8, "HISS": 1.3, "HSE06, relaxed": 3.6}, "range_in_decades": 2.4}}, "notes": ["At the saddle, in r²SCAN, the highest filled level lies over the conduction edge or within 0.3 eV of it, so in a larger cell the band may take its electrons.", "At the saddle, in r²SCAN, HSE06, DD-PBE0, HISS and relaxed HSE06, two electrons are unpaired, though the structure was found without spin.", "At the saddle, the program warns of unconfirmed_state in relaxed HSE06."]}], "notes": ["The search went on past any minimum in which its electrons stayed on the same two metals, or in the same lone pair of a Sn, Sb or Ge, and counted that as its own site."]}], "note_on_the_runs": "A run of rough relaxations has up to four, with the time of all and the steps of the longest.", "run_times": ["rough r²SCAN relaxations of a search, in our DFT code, 6 runs (153 atoms): 342 to 795 s each on 4 vCPUs (AMD EPYC, Intel Xeon).", "rough r²SCAN bands, with their saddles and descents, in our DFT code, 36 runs (153 atoms): 142 to 3,112 s each on 4 vCPUs (AMD EPYC, Intel Xeon).", "r²SCAN saddle search and single point, in our DFT code, 5 runs (153 atoms): 190 to 1,315 s each on 8 vCPUs (AMD EPYC, Intel Xeon).", "single points in HSE06, DD-PBE0, HISS, with the search for lower states, in our DFT code, 8 runs (153 atoms): 35 to 232 s each on one H100.", "HSE06 saddle search and single point, in our DFT code, 4 runs (153 atoms): 27 to 101 s each on one H100.", "r²SCAN relaxation and single point, in our DFT code, 4 runs (153 atoms): 189 to 410 s each on 8 vCPUs (AMD EPYC, Intel Xeon).", "HSE06 relaxation and single point, in our DFT code, 4 runs (153 atoms): 20 to 34 s each on one H100.", "the whole cell's rough r²SCAN force constants, by finite differences, in our DFT code, 6 runs (153 atoms): 133 to 168 s each on one H100."]}